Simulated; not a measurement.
{"formula": "YRh5Sn2", "space_group": "Immm", "property": "plasma frequency and Fermi velocity", "method": {"name": "r²SCAN", "program": "The DFT code and BoltzTraP2 26.3.1", "known_error": "In our tests on 28 metals, its plasma frequencies missed the measured ones by 13% in the median and were mostly too high, most of all in the magnets Fe and FeSn, at 1.7 and 2.6 times the measured."}, "notes": ["BoltzTraP2 interpolated the bands from 4348 irreducible k-points. The sums over the Fermi surface are at 300 K, without spin–orbit coupling. The plasma frequency is Drude's, unscreened. All electrons are taken to have one mean free path λ, which isn't calculated. Correlations that make electrons heavier are left out.", "These are the figures of the magnetic order that is given, and can change much with that order.", "The remaining notes are on the crystal's structure and ground state.", "The magnetic orders were compared without spin–orbit coupling, which is strong on Rh, and can change which is lowest."], "caution": "The crystal's structure or ground state is in some doubt; see the notes after the results.", "structure": {"cell": {"a": 4.077, "b": 5.942, "c": 11.958}, "sites": [["Y", "2a", 0, 0, 0], ["Rh", "2d", 0.5, 0, 0.5], ["Rh", "8l", 0, 0.2271, 0.3845], ["Sn", "4j", 0.5, 0, 0.2822]], "relaxed_in": "r²SCAN", "starting_structure": "a guess, made by putting other elements into a known structure and scaling its cell"}, "values": {"plasma_frequency_eV": 3.12, "rms_fermi_velocity_1e5_m_per_s": 2.73, "resistivity_times_mean_free_path_1e-16_ohm_m2": 16.2, "lowest_plasma_frequency_eV": 2.7, "highest_plasma_frequency_eV": 3.62, "resistivity_times_mean_free_path_along_best_axis_1e-16_ohm_m2": 12.8, "resistivity_times_mean_free_path_along_worst_axis_1e-16_ohm_m2": 19.0, "spin_polarisation_of_current_percent": 11}, "ground_state": {"method": "r²SCAN", "program": "dft", "energy_above_hull_meV_per_atom": 136, "magnetic_order": "ferromagnetic", "kind_of_order_is_decided_in_this_method": false}, "notes_on_the_results": {"notes": ["The plasma frequency is 3.62 eV along c, 2.96 along a and 2.70 along b, with a root mean square of 3.12.", "The resistivity times λ is 12.8 × 10⁻¹⁶ Ω m² along c, 18.3 along a and 19.0 along b, with a harmonic mean of 16.2.", "The mean plasma frequency is 2.33 eV for the majority spin and 2.08 eV for the minority spin, which add in squares. In these sums the two spins have 0.39 and 0.51 states per eV and atom, with root-mean-square velocities of 3.10 and 2.41 × 10⁵ m/s. With one relaxation time, the current's spin polarisation is 11%, in favour of the majority spin.", "The remaining notes are on the crystal's structure and ground state.", "The crystal's relaxation moved far from the starting structure.", "The magnetic order is undecided, since the lowest states are too close to rank with confidence. DFT often gives a metal weak moments that the real one lacks, so this one's may not be real."]}, "run_times": {"this_property": ["r²SCAN single point with band energies, 17 runs (8 atoms, 648 k-points, spin-polarised): from 19 s (bands at 621 k-points) to 35 s (bands at 622 k-points) on 16 vCPUs (AMD EPYC), summing to 7.6 min.", "BoltzTraP2, band interpolation and Boltzmann transport, 4 runs (8 atoms, 13 bands): from 6 s (93 irreducible k-points) to 22 s (1,634 irreducible k-points) on 4 vCPUs (AMD EPYC), summing to 44 s.", "BoltzTraP2, band interpolation and Boltzmann transport (8 atoms, 13 bands, 4,348 irreducible k-points): 88 s on 32 vCPUs (AMD EPYC).", "Together these used 2.9 vCPU-hours."]}}